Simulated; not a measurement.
{"material": "Pbam Ru₅Si₃(010) on R-3m Sr₂NI(0001)", "family": "metals on semiconductors and insulators", "design": {"substrate": "Sr2NI", "film": "Ru5Si3", "fit": 1}, "method": "One abrupt interface between two stoichiometric slabs in vacuum, at 0 K, with the film strained to the substrate. Indices are on the axes of each space group's standard setting. Each crystal was relaxed beforehand in r²SCAN+rVV10 in VASP. The learned potential PET-MAD ranked its faces and endings, and with D3 chose the arrangement, and but for magnetic metals and some other magnets set the film's thinning and inner displacements and each slab's far face, which DFT holds as they are. r²SCAN+rVV10 in our DFT code (PAW, 480 eV, dipole correction) relaxed up to 6 Å on each side of the interface, and the same atoms of each slab alone, for up to three pairs of endings. The values are those of the pair with the highest work of separation less the cost of its two cuts, which is the potential's less what the bare slabs gain in DFT. Band edges are those of the unstrained bulk crystals in HSE06, plus any spin–orbit shift from r²SCAN in VASP, lined up by the atoms' potentials in each slab's middle, and followed to the interface along any field there.", "check_against_measurements": {"summary": "The barriers were compared with published measurements on 249 pairs, whatever face was measured and with a pair's two barriers related by its measured gap, and were 0.45 eV off for electrons and 0.53 for holes (root mean square), with the largest misses on wide gaps. Their differences between two substrates under one metal beat predicting none, though for electrons only narrowly without the gaps of over 5 eV, but those between two metals on one substrate didn't: they were 0.44 eV off against 0.38, though 70% of those measured at 0.2 eV or more had the right sign. The works were compared with those of 62 pairs, mostly from liquid drops on ceramics or glass and then raised by 28% (the median by which the solid metals' calculated surface energies exceed their liquids' measured surface tensions), and were 0.76 J/m² too high on average, most of all on nitrides, SiC and diamond, and their differences were worse than predicting none (1.04 against 0.54 J/m²). The dipole is unchecked. Where two metals' barriers were calculated to differ by 0.65 eV or more, the measured difference was typically a third of that, so a ranking of metals is the calculation's, and may not hold in real contacts. The 25 electron barriers that were calculated at 0.6 eV or less, with 1.5 eV or more for holes, were 0.5 eV too low on average. About a fifth of the library was added after this comparison: most of its magnets, ordered alloys and semimetals, every crystal of over 24 atoms, and those with Pr, Nd or a noble gas. Eleven electron barriers with those metals, seven of them Cr's, were then 0.77 eV off, or 0.43 without Cr on BN, which was 2.2 eV too low. Three more were stopped unfinished.", "properties": {"electron barrier": {"bar": "missed, with an error in a change of substrate of 0.63 eV, against a bar of 0.40 and 1.31 for predicting no change", "least_change_taken_as_resolved": "0.65 eV"}, "hole barrier": {"bar": "missed, with an error in a change of substrate of 0.80 eV, against a bar of 0.40 and 1.71 for predicting no change", "least_change_taken_as_resolved": "0.8 eV"}}, "failed": {"a barrier's change between two metals on one substrate": "an error of 0.44 eV, against a bar of 0.40 and 0.38 for predicting no change", "work of separation": "an error in a change of 1.04 J/m², against a bar of 0.45 and 0.54 for predicting no change"}}, "known_limit": "Against measurements of liquid metals on crystals with a gap, this method's works of separation did worse than predicting no change. They are those of ideal, clean faces, and can be many times the measured ones, above all on diamond, SiC and nitrides. Our DFT code often warns that a k-mesh, which is shifted off Γ, lacks the crystal's symmetry. For 107 bulk crystals with that warning, the HSE06 gaps were within 0.1 eV of VASP's. Its effect on the slabs is untested.", "warnings": ["Nothing tests how far the two crystals would react in time, or whether this interface could be grown. Other faces, endings or oxygen contents can give very different values."], "caution": "Some of these results are doubtful; see the notes after them.", "substrate": {"formula": "Sr2NI", "space_group": "R-3m", "lattice_lengths_A": [4.003, 4.003, 23.135], "face": "(0001)", "cells_in_the_ending": 2, "outer_planes_before_relaxing": "I, Sr₂ at 2.5 Å", "on_the_relaxed_bare_face": "each element's outermost atom lies at a depth of 0.0 Å for I, 2.4 Å for Sr and 3.7 Å for N", "hse06_gap_eV": 2.8, "r2scan_rvv10_gap_without_spin_orbit_coupling_eV": 2.2, "spin_orbit_coupling_included": true, "bare_ionisation_energy_eV": 5.94, "bare_electron_affinity_eV": 3.14}, "film": {"formula": "Ru5Si3", "space_group": "Pbam", "lattice_lengths_A": [5.232, 9.775, 4.016], "face": "(010)", "cells_in_the_ending": 1, "outer_planes_before_relaxing": "RuSi, Ru at 1.2 Å, Ru at 1.6 Å, RuSi at 2.6 Å", "on_the_relaxed_bare_face": "each element's outermost atom lies at a depth of 0.0 Å for Ru and 0.1 Å for Si", "note": "The lattice lengths are the unstrained crystal's, and the bare levels the strained film's.", "bare_work_function_eV": 4.71}, "fit": "4 cells of Ru₅Si₃(010) on 6 of Sr₂NI(0001), with [001] along [11-20], in 83.3 Å² and 168 atoms; the film is strained by −0.3% and −0.6% in the plane and +0.7% along its normal", "values": {"electron_barrier_eV": 1.09, "hole_barrier_eV": 1.71, "work_of_separation_J_per_m2": 0.57, "shortest_distance_across_A": 2.65, "interface_dipole_eV": 0.48}, "standard_errors": {}, "definitions": {"electron_barrier_eV": "The substrate's conduction edge less the Fermi level.", "hole_barrier_eV": "The Fermi level less the substrate's valence edge.", "work_of_separation_J_per_m2": "The energy to part the interface into two relaxed slabs, with the film still strained.", "shortest_distance_across_A": "The shortest distance between an atom of the substrate and one of the film.", "interface_dipole_eV": "How far joining raises the film's levels against the substrate's, from where a common vacuum level puts them."}, "search": ["the learned potential PET-MAD, with D3's dispersion, relaxed 48 placings of 3 pairs of endings, and has a work of separation of 0.63 J/m² for this one", "Sr₂NI(0001) is made neutral by a partly filled outer plane, and ends, before relaxing and in 2 cells of its face, in I, Sr₂ at 2.5 Å", "Ru₅Si₃ ends, before relaxing and in one cell of its face, in RuSi, Ru at 1.2 Å, Ru at 1.6 Å, RuSi at 2.6 Å"], "other_endings": ["in the same DFT with Ru₅Si₃ ending in RuSi, RuSi at 1.2 Å, Ru at 2.2 Å, Ru at 2.7 Å, which ranks 0.10 J/m² behind: electron barrier 0.90 eV, hole barrier 1.90 eV, dipole +0.54 eV and work of separation 0.52 J/m², with a bare work function of 4.58 eV for Ru₅Si₃ and Ru–I nearest across (its joined cell's furthest atom, of I, moved 2.33 Å; less sure, for a rearranged joined cell)", "in the same DFT with Ru₅Si₃ ending in RuSi, RuSi at 1.3 Å, RuSi at 2.5 Å, which ranks 0.39 J/m² behind: electron barrier 0.86 eV, hole barrier 1.94 eV, dipole +0.81 eV and work of separation 0.46 J/m², with a bare work function of 4.81 eV for Ru₅Si₃ and Ru–I nearest across (its joined cell's furthest atom, of I, moved 2.33 Å; less sure, for a rearranged joined cell)"], "bonding": "shortest distance across 2.65 Å (Ru–I, the film's atom first); contacts within 1.17 times their covalent radii and 0.7 Å of both atoms' shortest: Ru–I 9.6 per nm² at 2.65–3.21 Å", "structure": {"cell_A": [[-2.001, 3.466, 0.0], [-18.012, -10.399, 0.0], [0.0, 0.0, 51.2]], "symbols": "I Sr Sr N N Sr Sr I I Sr Sr N N Sr Sr I I Sr Sr N N Sr Sr I I Sr Sr N N Sr Sr I I Sr Sr N N Sr Sr I I Sr Sr N N Sr Sr I I Sr Sr N N Sr Sr I I Sr Sr N N Sr Sr I I Sr Sr N N Sr Sr I Ru Si Ru Si Ru Ru Si Ru Ru Si Ru Si Ru Ru Si Ru Ru Si Ru Si Ru Ru Si Ru Ru Si Ru Si Ru Ru Si Ru Ru Si Ru Si Ru Ru Si Ru Ru Si Ru Si Ru Ru Si Ru Ru Si Ru Si Ru Ru Si Ru Ru Si Ru Si Ru Ru Si Ru Ru Si Ru Si Ru Ru Si Ru Ru Si Ru Si Ru Ru Si Ru Ru Si Ru Si Ru Ru Si Ru Ru Si Ru Si Ru Ru Si Ru", "substrate_atoms": 72, "positions_from_the_learned_potential_A": [[-2.04, 1.14, 6.75], [-3.96, 0.02, 9.18], [-2.06, 3.43, 9.11], [-2.02, -1.16, 10.49], [-5.99, -1.14, 10.45], [-6.02, 1.15, 11.76], [-1.99, 1.16, 11.79], [-8.01, -0.0, 14.3], [-4.0, -0.0, 14.3], [-4.0, 2.31, 16.84], [-6.0, -1.16, 16.84], [-2.0, 1.16, 18.16], [-6.0, 1.16, 18.16], [-4.0, 0.0, 19.47], [-8.01, 0.0, 19.47], [-6.0, -1.16, 22.01], [-4.0, 2.31, 22.01], [-2.1, 1.09, 24.61], [-4.07, -2.35, 24.85], [-18.01, -10.4, 25.77], [-4.06, -0.03, 26.16], [-4.05, 2.28, 27.43], [-6.03, -1.15, 27.71], [-1.42, 1.49, 29.43], [-8.04, -2.33, 6.75], [-9.96, -3.44, 9.18], [-8.06, -0.03, 9.11], [-8.03, -4.63, 10.49], [-11.99, -4.61, 10.45], [-12.02, -2.32, 11.76], [-7.99, -2.3, 11.79], [-14.01, -3.47, 14.3], [-10.01, -3.47, 14.3], [-10.01, -1.16, 16.84], [-12.01, -4.62, 16.84], [-8.01, -2.31, 18.16], [-12.01, -2.31, 18.16], [-10.01, -3.47, 19.47], [-14.01, -3.47, 19.47], [-12.01, -4.62, 22.01], [-10.01, -1.16, 22.01], [-7.94, -2.27, 24.7], [-9.92, -5.73, 24.44], [-8.01, -0.01, 26.15], [-9.97, -3.44, 25.77], [-10.03, -1.17, 27.26], [-12.07, -4.66, 26.88], [-10.39, -3.69, 29.4], [-14.04, -5.79, 6.75], [-15.97, -6.91, 9.18], [-14.07, -3.5, 9.11], [-14.03, -8.1, 10.49], [-18.0, -8.08, 10.45], [-18.03, -5.79, 11.76], [-14.0, -5.77, 11.79], [-20.01, -6.93, 14.3], [-16.01, -6.93, 14.3], [-16.01, -4.62, 16.84], [-18.01, -8.09, 16.84], [-14.01, -5.78, 18.16], [-18.01, -5.78, 18.16], [-16.01, -6.93, 19.47], [-20.01, -6.93, 19.47], [-18.01, -8.09, 22.01], [-16.01, -4.62, 22.01], [-14.02, -5.78, 24.39], [-16.04, -9.26, 24.37], [-14.03, -3.48, 25.68], [-16.03, -6.94, 25.68], [-16.04, -4.64, 26.96], [-17.95, -8.06, 26.9], [-14.02, -5.79, 29.21], [-10.26, -3.62, 44.36], [-8.09, -2.36, 44.45], [-12.93, -2.85, 43.51], [-10.83, -1.64, 43.1], [-8.79, -2.77, 42.21], [-11.06, -4.08, 41.8], [-13.06, -2.92, 41.01], [-10.63, -1.52, 40.66], [-8.11, -2.38, 39.59], [-10.37, -3.69, 39.58], [-12.12, -2.39, 38.53], [-9.72, -1.0, 38.26], [-9.67, -3.28, 37.37], [-11.92, -4.58, 36.91], [-11.87, -2.24, 36.11], [-9.8, -1.05, 35.75], [-10.32, -3.66, 34.68], [-8.09, -2.37, 34.67], [-12.81, -2.78, 33.77], [-10.69, -1.56, 33.41], [-8.74, -2.74, 32.43], [-11.03, -4.06, 32.01], [-13.26, -3.04, 31.52], [-10.72, -1.57, 30.97], [-14.76, -6.22, 44.36], [-12.59, -4.96, 44.45], [-17.43, -5.45, 43.51], [-15.34, -4.24, 43.1], [-13.29, -5.37, 42.21], [-15.56, -6.68, 41.8], [-17.56, -5.52, 41.01], [-15.13, -4.12, 40.66], [-12.62, -4.98, 39.59], [-14.88, -6.29, 39.58], [-16.62, -4.99, 38.53], [-14.22, -3.6, 38.26], [-14.17, -5.88, 37.37], [-16.42, -7.18, 36.91], [-16.46, -4.89, 36.08], [-14.39, -3.7, 35.81], [-14.88, -6.29, 34.7], [-12.65, -5.0, 34.75], [-17.38, -5.42, 33.74], [-15.28, -4.21, 33.39], [-13.29, -5.37, 32.55], [-15.54, -6.67, 32.1], [-17.6, -5.54, 31.36], [-15.29, -4.21, 30.95], [-1.26, 1.58, 44.36], [-17.1, -7.56, 44.45], [-3.92, 2.35, 43.51], [-19.84, -6.84, 43.1], [-17.8, -7.97, 42.21], [-2.05, 1.12, 41.8], [-4.05, 2.28, 41.01], [-19.64, -6.72, 40.66], [-17.12, -7.58, 39.59], [-1.37, 1.51, 39.58], [-3.11, 2.81, 38.53], [-18.72, -6.2, 38.26], [-18.68, -8.48, 37.37], [-2.92, 0.62, 36.91], [-2.98, 2.89, 36.05], [-18.92, -6.31, 35.81], [-1.39, 1.5, 34.65], [-17.18, -7.62, 34.74], [-3.87, 2.38, 33.65], [-19.77, -6.8, 33.38], [-17.79, -7.97, 32.48], [-2.06, 1.12, 31.94], [-4.37, 2.1, 31.37], [-19.65, -6.72, 30.98], [-5.76, -1.02, 44.36], [-3.59, 0.24, 44.45], [-8.42, -0.25, 43.51], [-6.33, 0.96, 43.1], [-4.29, -0.17, 42.21], [-6.55, -1.48, 41.8], [-8.55, -0.32, 41.01], [-6.13, 1.08, 40.66], [-3.61, 0.22, 39.59], [-5.87, -1.09, 39.58], [-7.62, 0.21, 38.53], [-5.21, 1.6, 38.26], [-5.17, -0.68, 37.37], [-7.42, -1.98, 36.91], [-7.46, 0.3, 36.05], [-5.38, 1.51, 35.78], [-5.87, -1.08, 34.65], [-3.64, 0.2, 34.7], [-8.3, -0.18, 33.57], [-6.19, 1.04, 33.43], [-4.31, -0.18, 32.44], [-6.5, -1.46, 31.86], [-8.68, -0.4, 31.2], [-6.42, 0.9, 30.95]], "relaxed_positions_A": [[-2.04, 1.14, 6.75], [-3.96, 0.02, 9.18], [-2.06, 3.43, 9.11], [-2.02, -1.16, 10.49], [-5.99, -1.14, 10.45], [-6.02, 1.15, 11.76], [-1.99, 1.16, 11.79], [-8.01, 0.0, 14.3], [-4.0, 0.0, 14.3], [-4.0, 2.31, 16.84], [-6.0, -1.16, 16.84], [-2.0, 1.16, 18.16], [-6.0, 1.16, 18.16], [-4.0, 0.0, 19.47], [-8.01, 0.0, 19.47], [-6.0, -1.16, 22.01], [-4.0, 2.31, 22.01], [-2.04, 1.13, 24.63], [-4.02, -2.32, 24.76], [-17.98, -10.38, 25.85], [-4.01, -0.01, 26.07], [-3.99, 2.31, 27.35], [-6.01, -1.16, 27.53], [-1.55, 1.41, 29.52], [-8.04, -2.33, 6.75], [-9.96, -3.44, 9.18], [-8.06, -0.03, 9.11], [-8.03, -4.63, 10.49], [-11.99, -4.61, 10.45], [-12.02, -2.32, 11.76], [-7.99, -2.3, 11.79], [-14.01, -3.47, 14.3], [-10.01, -3.47, 14.3], [-10.01, -1.16, 16.84], [-12.01, -4.62, 16.84], [-8.01, -2.31, 18.16], [-12.01, -2.31, 18.16], [-10.01, -3.47, 19.47], [-14.01, -3.47, 19.47], [-12.01, -4.62, 22.01], [-10.01, -1.16, 22.01], [-7.93, -2.27, 24.59], [-9.95, -5.75, 24.45], [-7.97, 0.02, 26.04], [-9.96, -3.44, 25.69], [-10.0, -1.16, 27.09], [-12.03, -4.64, 27.03], [-10.03, -3.48, 29.36], [-14.04, -5.79, 6.75], [-15.97, -6.91, 9.18], [-14.07, -3.5, 9.11], [-14.03, -8.1, 10.49], [-18.0, -8.08, 10.45], [-18.03, -5.79, 11.76], [-14.0, -5.77, 11.79], [-20.01, -6.93, 14.3], [-16.01, -6.93, 14.3], [-16.01, -4.62, 16.84], [-18.01, -8.09, 16.84], [-14.01, -5.78, 18.16], [-18.01, -5.78, 18.16], [-16.01, -6.93, 19.47], [-20.01, -6.93, 19.47], [-18.01, -8.09, 22.01], [-16.01, -4.62, 22.01], [-13.99, -5.77, 24.44], [-16.03, -9.26, 24.43], [-14.0, -3.46, 25.76], [-16.01, -6.94, 25.7], [-16.0, -4.62, 26.98], [-17.91, -8.03, 27.05], [-14.17, -5.88, 29.31], [-10.29, -3.63, 44.53], [-8.12, -2.37, 44.62], [-12.95, -2.86, 43.68], [-10.86, -1.65, 43.27], [-8.82, -2.78, 42.39], [-11.09, -4.09, 41.98], [-13.09, -2.94, 41.18], [-10.66, -1.53, 40.83], [-8.14, -2.39, 39.76], [-10.4, -3.7, 39.75], [-12.15, -2.4, 38.7], [-9.75, -1.01, 38.43], [-9.7, -3.29, 37.54], [-11.95, -4.6, 37.08], [-11.91, -2.26, 36.3], [-9.85, -1.07, 35.94], [-10.37, -3.68, 34.82], [-8.14, -2.39, 34.84], [-12.84, -2.8, 33.91], [-10.66, -1.54, 33.65], [-8.83, -2.79, 32.61], [-11.11, -4.11, 32.31], [-13.3, -3.06, 31.59], [-11.05, -1.76, 31.25], [-14.79, -6.23, 44.53], [-12.62, -4.97, 44.62], [-17.46, -5.46, 43.68], [-15.37, -4.25, 43.27], [-13.32, -5.38, 42.39], [-15.59, -6.69, 41.98], [-17.59, -5.53, 41.18], [-15.16, -4.13, 40.83], [-12.65, -4.99, 39.76], [-14.91, -6.3, 39.75], [-16.65, -5.0, 38.7], [-14.25, -3.61, 38.43], [-14.2, -5.89, 37.54], [-16.45, -7.19, 37.08], [-16.47, -4.89, 36.27], [-14.4, -3.7, 35.96], [-14.89, -6.29, 34.83], [-12.69, -5.02, 34.89], [-17.36, -5.4, 33.88], [-15.23, -4.18, 33.6], [-13.33, -5.39, 32.66], [-15.64, -6.72, 32.33], [-17.67, -5.58, 31.46], [-15.39, -4.27, 31.17], [-1.28, 1.57, 44.53], [-17.13, -7.57, 44.62], [-3.95, 2.34, 43.68], [-19.87, -6.85, 43.27], [-17.82, -7.98, 42.39], [-2.08, 1.11, 41.98], [-4.08, 2.26, 41.18], [-19.67, -6.73, 40.83], [-17.15, -7.59, 39.76], [-1.4, 1.5, 39.75], [-3.14, 2.8, 38.7], [-18.75, -6.21, 38.43], [-18.71, -8.49, 37.54], [-2.94, 0.6, 37.08], [-2.97, 2.9, 36.25], [-18.92, -6.3, 35.94], [-1.41, 1.49, 34.78], [-17.22, -7.64, 34.87], [-3.91, 2.36, 33.78], [-19.8, -6.81, 33.51], [-17.82, -7.98, 32.6], [-2.14, 1.07, 32.08], [-4.48, 2.03, 31.53], [-19.71, -6.76, 31.11], [-5.79, -1.03, 44.53], [-3.62, 0.22, 44.62], [-8.45, -0.26, 43.68], [-6.36, 0.95, 43.27], [-4.32, -0.18, 42.39], [-6.58, -1.49, 41.98], [-8.58, -0.34, 41.18], [-6.16, 1.06, 40.83], [-3.64, 0.21, 39.76], [-5.9, -1.1, 39.75], [-7.65, 0.2, 38.7], [-5.24, 1.59, 38.43], [-5.2, -0.69, 37.54], [-7.45, -2.0, 37.08], [-7.47, 0.3, 36.26], [-5.39, 1.5, 35.94], [-5.91, -1.11, 34.8], [-3.66, 0.19, 34.86], [-8.37, -0.22, 33.77], [-6.24, 1.01, 33.63], [-4.38, -0.22, 32.62], [-6.61, -1.51, 32.08], [-8.88, -0.51, 31.44], [-6.58, 0.82, 31.2]], "largest_force_eV_per_A": 0.05}, "notes_on_the_results": {"warnings": ["Sr₂NI's bare levels, and so the dipole, are those of its partly filled plane, and may be far from a real surface's. So may the line-up, where the crystals hardly bond.", "The joined cell has rearranged, moving an atom of I in Sr₂NI by 2.4 Å, and another search could end elsewhere."]}, "run_times": ["structure search with the learned potential PET-MAD and D3 (168 atoms): 373 s on 16 vCPUs (AMD EPYC).", "r²SCAN+rVV10 potentials and edges of a bulk crystal in our DFT code (4 atoms): 5 s on 16 vCPUs (AMD EPYC).", "HSE06 band edges of a bulk crystal in our DFT code (4 atoms): 7 s on 16 vCPUs (AMD EPYC).", "r²SCAN+rVV10 relaxation of a slab in our DFT code, 7 runs (72 to 168 atoms): 144 to 2,137 s each on 16 vCPUs (AMD EPYC).", "r²SCAN+rVV10 single point of a slab in our DFT code, 3 runs (168 atoms): 252 to 303 s each on 60 vCPUs (AMD EPYC, Intel Xeon).", "r²SCAN+rVV10 single point of a slab in our DFT code, 4 runs (72 to 96 atoms): 133 to 217 s each on 16 vCPUs (AMD EPYC, Intel Xeon)."]}